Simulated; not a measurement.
{"formula": "Y2Pd5Sn2", "space_group": "P4/mmm", "property": "Bader charges", "method": {"name": "r²SCAN, with Bader's analysis of the density", "program": "our DFT code", "known_error": "In our tests on over 100 crystals, our DFT code's and VASP's mean charges of an element differed by 0.01 e in the median, and by about 0.3 e at most, in perchlorates, where our DFT code's match a calculation with all the electrons."}, "notes": ["Sites are numbered by element in the order of the structure's list, and are given only where an element's atoms differ by 0.05 e or more.", "A Bader charge is not an oxidation state: in a salt it's usually smaller, and in an alloy it also counts how the atoms share the space.", "Our own script averages the atoms' charges, and gives any maximum of the density on a bond between two like atoms of a non-metal or metalloid to those atoms.", "Electrons between the atoms, as in an electride, count as an atom's unless the density has a maximum there.", "The values leave out spin–orbit coupling."], "values": {"mean_charges_e": {"Y": 1.74, "Pd": -0.64, "Sn": -0.15}, "charges_of_unlike_sites_e": {"Pd1": -0.54, "Pd2": -0.66}, "mean_basin_volumes_Å3": {"Y": 15.6, "Pd": 19.9, "Sn": 23.2}}, "structure": {"cell": {"a": 4.315, "c": 9.526}, "sites": [["Y", "1a", 0, 0, 0], ["Y", "1b", 0, 0, 0.5], ["Pd", "1c", 0.5, 0.5, 0], ["Pd", "4i", 0, 0.5, 0.2024], ["Sn", "2h", 0.5, 0.5, 0.3556]], "relaxed_in": "r²SCAN", "starting_structure": "a guess, made by putting other elements into a known structure and scaling its cell"}, "ground_state": {"method": "r²SCAN", "program": "our DFT code", "energy_above_hull_meV_per_atom": 113, "magnetic_order": "none"}, "run_times": {"this_property": ["Our DFT code, r²SCAN single point with Bader charges (9 atoms, 486 k-points): 23 s on 4 vCPUs (AMD EPYC)."]}}